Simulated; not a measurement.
{"material": "amorphous Si₆₅Sc₂₅Ta₁₀ oxide", "family": "silicate, aluminate and oxynitride glasses", "design": {"Al": 0, "Mg": 0, "Sr": 0, "La": 0, "Y": 0, "Sc": 25, "Ta": 10, "Ti": 0, "nitrogen": 0}, "nominal_atomic_percent": {"Si": 22.22, "Sc": 8.55, "Ta": 3.42, "O": 65.81}, "method": "One small cell of this glass, which a learned potential quenched from the melt. r²SCAN in the DFT code relaxed the atoms without spin, in a cell whose volume the potential had set, and HSE06 was run on the result. A gap lies between a cell's highest filled and lowest empty levels at Γ, so tail and defect states count. The formation energy is from the elements' crystals and O₂ and N₂ molecules, with no correction. The quench is many orders of magnitude faster than any real melt's, and the glass has no hydrogen or pores, so a deposited film may be denser or lighter. This composition may crystallise or unmix when it is really melted.", "check_against_measurements": "None of these values has been checked against measurements.", "atoms_in_the_cell": {"O": 54, "Sc": 7, "Si": 18, "Ta": 3}, "shows_crystalline_order": false, "formation_energy_ev_per_atom": -3.073, "r2scan_gap_ev": 3.868, "hse06_gap_ev": 5.209, "relaxation": {"converged": true, "steps": 9, "energy_change_ev": -0.147, "largest_force_left_ev_per_angstrom": 0.028}, "structure_from_the_learned_potential": {"cubic_cell_side_angstrom": 10.581, "positions_angstrom": {"O": [[9.553, 8.895, 4.458], [6.841, 8.15, 9.638], [3.709, 0.457, 8.953], [8.886, 8.611, 8.11], [3.328, 0.73, 0.863], [1.155, 0.522, 9.877], [3.672, 3.366, 1.504], [4.361, 5.546, 0.183], [6.5, 8.156, 7.073], [7.644, 9.567, 1.153], [4.303, 3.079, 9.541], [0.335, 2.737, 5.338], [7.82, 6.117, 8.193], [6.692, 5.744, 4.637], [6.007, 7.364, 1.369], [2.173, 6.444, 7.832], [6.214, 3.757, 0.555], [0.065, 0.596, 3.943], [0.873, 7.056, 5.177], [1.39, 4.129, 9.072], [6.148, 0.065, 7.836], [6.078, 1.057, 1.766], [4.97, 5.5, 2.722], [2.826, 4.084, 6.834], [6.808, 2.43, 8.503], [5.151, 9.612, 0.558], [4.029, 6.501, 4.94], [0.695, 7.678, 2.743], [2.692, 8.72, 4.61], [8.674, 4.418, 5.533], [9.168, 6.445, 3.912], [0.67, 5.932, 0.298], [1.876, 2.318, 3.174], [5.635, 10.111, 5.327], [8.807, 0.41, 5.911], [8.592, 1.547, 1.139], [10.404, 8.611, 10.501], [8.157, 4.239, 2.927], [0.299, 4.815, 6.879], [9.603, 3.754, 10.331], [9.091, 2.897, 7.377], [2.515, 8.961, 10.297], [8.098, 0.281, 3.391], [1.026, 9.222, 7.57], [4.21, 10.423, 3.078], [4.476, 2.133, 6.688], [4.655, 3.966, 4.793], [1.99, 4.934, 2.922], [3.285, 7.303, 1.861], [1.11, 3.297, 0.935], [3.967, 9.212, 6.82], [2.382, 0.92, 5.244], [5.514, 4.464, 7.18], [9.361, 0.578, 9.069]], "Sc": [[8.109, 1.066, 7.589], [7.418, 4.315, 7.59], [10.257, 1.737, 10.5], [8.001, 3.568, 1.127], [2.209, 7.95, 6.59], [1.42, 7.683, 0.813], [2.413, 6.74, 3.683]], "Si": [[7.605, 0.449, 1.882], [2.687, 10.535, 10.136], [1.719, 4.929, 7.671], [0.542, 4.442, 10.423], [9.974, 3.662, 6.246], [4.677, 0.203, 1.589], [6.451, 8.657, 0.512], [4.635, 6.492, 1.491], [1.155, 1.664, 4.441], [7.541, 7.689, 8.253], [4.641, 3.929, 0.323], [2.21, 3.541, 2.187], [10.341, 7.547, 4.081], [5.596, 9.455, 6.825], [4.329, 3.759, 6.368], [8.169, 5.231, 4.175], [5.109, 5.479, 4.329], [9.259, 10.48, 4.467]], "Ta": [[5.01, 1.721, 8.417], [10.379, 9.496, 8.921], [3.723, 10.191, 4.882]]}}, "structure_relaxed_by_dft": {"cubic_cell_side_angstrom": 10.581, "positions_angstrom": {"O": [[9.559, 8.894, 4.523], [6.832, 8.206, 9.618], [3.659, 0.45, 8.932], [8.877, 8.611, 8.078], [3.357, 0.755, 0.848], [1.141, 0.506, 9.922], [3.73, 3.331, 1.541], [4.35, 5.508, 0.189], [6.478, 8.169, 7.058], [7.648, 9.557, 1.159], [4.343, 3.048, 9.573], [0.305, 2.741, 5.311], [7.793, 6.133, 8.207], [6.682, 5.728, 4.646], [6.008, 7.337, 1.326], [2.153, 6.439, 7.831], [6.256, 3.758, 0.562], [0.044, 0.582, 3.946], [0.903, 7.081, 5.191], [1.383, 4.12, 9.038], [6.129, 0.09, 7.82], [6.097, 1.05, 1.777], [5.02, 5.462, 2.689], [2.811, 4.118, 6.781], [6.783, 2.452, 8.459], [5.146, 9.608, 0.581], [4.027, 6.463, 4.908], [0.675, 7.68, 2.753], [2.707, 8.743, 4.594], [8.641, 4.399, 5.538], [9.184, 6.448, 3.956], [0.696, 5.92, 0.289], [1.852, 2.287, 3.145], [5.64, 10.124, 5.3], [8.792, 0.417, 5.936], [8.615, 1.542, 1.18], [10.413, 8.593, 10.459], [8.189, 4.271, 2.922], [0.285, 4.826, 6.843], [9.645, 3.721, 10.361], [9.081, 2.923, 7.388], [2.525, 8.968, 10.345], [8.09, 0.248, 3.411], [1.05, 9.209, 7.619], [4.192, 10.45, 3.084], [4.438, 2.157, 6.697], [4.655, 3.937, 4.768], [2.043, 4.907, 2.934], [3.295, 7.281, 1.869], [1.178, 3.297, 0.907], [3.955, 9.26, 6.79], [2.365, 0.94, 5.246], [5.496, 4.512, 7.145], [9.331, 0.599, 9.109]], "Sc": [[8.108, 1.109, 7.606], [7.376, 4.345, 7.573], [10.26, 1.723, 10.519], [8.031, 3.582, 1.159], [2.208, 7.951, 6.62], [1.408, 7.676, 0.827], [2.415, 6.713, 3.679]], "Si": [[7.618, 0.43, 1.897], [2.686, 10.53, 10.151], [1.698, 4.929, 7.644], [0.583, 4.432, 10.417], [9.953, 3.663, 6.238], [4.685, 0.212, 1.592], [6.448, 8.654, 0.512], [4.637, 6.468, 1.484], [1.138, 1.659, 4.436], [7.518, 7.709, 8.237], [4.672, 3.911, 0.35], [2.248, 3.525, 2.185], [10.353, 7.557, 4.109], [5.59, 9.481, 6.792], [4.317, 3.785, 6.341], [8.163, 5.244, 4.192], [5.11, 5.45, 4.297], [9.249, 10.471, 4.497]], "Ta": [[4.983, 1.704, 8.405], [10.35, 9.496, 8.908], [3.709, 10.204, 4.882]]}}, "run_times": ["a learned potential's quench at 7 K/ps in LAMMPS, 4 melts to a run, 4 runs (400 to 401 atoms): 4,106 to 4,189 s each on 4 vCPUs (AMD EPYC).", "a learned potential's quench of 6 small cells in LAMMPS (82 atoms): 161 s on 4 vCPUs (Intel Xeon).", "r²SCAN relaxation, 6 runs (82 atoms): 61 to 133 s each on 16 vCPUs (Intel Xeon).", "r²SCAN single point, 6 runs (82 atoms): 11 to 18 s each on 16 vCPUs (Intel Xeon).", "HSE06 single point, 6 runs (82 atoms): 25 to 54 s each on 16 vCPUs (Intel Xeon)."]}